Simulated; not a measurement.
{"series": "Adsorption of SiH4 on β-Ga₂O₃(010), beyond DFT", "what_changes": "how the surface is ended", "about": "These values are gathered from the members' own records, and the series may have further members that aren't given here. A pair of members is compared in the methods that have both. The methods disagree on it if two put it in opposite orders, each by more than any stated margin, and it's otherwise too close to tell if one is within that margin. Signs are counted likewise. A percentage is null where the mean size is within the margin. Agreement between methods doesn't show that they're right.", "quantities": [{"quantity": "adsorption energy, in eV", "methods_and_checks": ["Plane-wave PAW DFT, with one adsorbate in a periodic slab's cell. A learned potential proposed the poses, r²SCAN+rVV10 relaxed the best, and the other functionals took its lowest structure, which they relaxed again on metals and left as it was elsewhere, so another form may be lower in them. Each value is for the lowest structure found in which the adsorbate stays whole, counted from the clean slab and the free adsorbate, and is negative for binding. A member that reacted in every start, or in effect in its lowest structure, is missing. Reactions weren't searched for and no barrier was calculated, so a member with no remark on a lower product may be only metastable too. Members can also differ in their cell, as each one's coverage shows, and unlike surfaces in their slab's thickness and in how fully they're ended. The methods beyond DFT are single points on r²SCAN+rVV10's structures. The RPA takes the whole slab and PBEsol's orbitals, and rSE adds renormalised single excitations. A CCSD(T)-corrected value is RPA+rSE's on the slab, or failing that r²SCAN+rVV10's, plus CCSD(T)'s difference from it on a capped cluster."], "members": [{"member": "bare β-Ga₂O₃(010)", "note": "0.7 per nm²; Si bonded to the surface's O at 1.82 Å, with 2 Si–H bonds much stretched; counted from a metastable form of the clean slab; the search also met a lower product of a reaction, at -2.41 eV in r²SCAN+rVV10; in r²SCAN+rVV10 its class is unchecked against measurements; its own record has a doubt; in RPA+rSE its class is unchecked against measurements", "RPA+rSE": -1.21, "RPA": -1.07, "r²SCAN+rVV10": -1.54, "rev-vdW-DF2": -1.18, "RPBE-D3": -0.95, "HSE06-D3": -1.6, "ωB97M-V": -1.42}, {"member": "fluorinated β-Ga₂O₃(010), with 2.9 terminal F and 8.7 bridging F per nm²", "note": "0.7 per nm²; H bonded to the surface's Ga at 1.82 Å; counted from a metastable form of the clean slab; in r²SCAN+rVV10 its class is unchecked against measurements; in RPA+rSE its class is unchecked against measurements", "RPA+rSE": -0.56, "RPA": -0.44, "r²SCAN+rVV10": -0.64, "rev-vdW-DF2": -0.53, "RPBE-D3": -0.43, "HSE06-D3": -0.62, "ωB97M-V": -0.59}, {"member": "hydroxylated β-Ga₂O₃(010), with 5.8 terminal OH and 5.8 bridging OH per nm²", "note": "0.7 per nm²; no bond to the surface; counted from a metastable form of the clean slab; in r²SCAN+rVV10 its class is unchecked against measurements; in RPA+rSE its class is unchecked against measurements", "RPA+rSE": -0.32, "RPA": -0.18, "r²SCAN+rVV10": -0.35, "rev-vdW-DF2": -0.26, "RPBE-D3": -0.27, "HSE06-D3": -0.37, "ωB97M-V": -0.37}], "agreement": {"margin": 0.05, "all methods": {"on_each_member's_sign": {"agree": 3, "disagree": 0}, "on_each_pair's_order": {"agree": 3, "disagree": 0}}, "RPA against RPA+rSE": {"on_each_member's_sign": {"agree": 3, "disagree": 0}, "on_each_pair's_order": {"agree": 3, "disagree": 0}, "mean_difference": 0.133, "mean_absolute_difference_as_percent_of_the_mean_size": 19.1, "mean_absolute_difference_in_changes_between_members_as_percent_of_their_mean_size": 2.2}, "r²SCAN+rVV10 against RPA+rSE": {"on_each_member's_sign": {"agree": 3, "disagree": 0}, "on_each_pair's_order": {"agree": 3, "disagree": 0}, "mean_difference": -0.147, "mean_absolute_difference_as_percent_of_the_mean_size": 21.1, "mean_absolute_difference_in_changes_between_members_as_percent_of_their_mean_size": 33.7}, "rev-vdW-DF2 against RPA+rSE": {"on_each_member's_sign": {"agree": 3, "disagree": 0}, "on_each_pair's_order": {"agree": 3, "disagree": 0}, "mean_difference": 0.04, "mean_absolute_difference_as_percent_of_the_mean_size": 5.7, "mean_absolute_difference_in_changes_between_members_as_percent_of_their_mean_size": 3.4}, "RPBE-D3 against RPA+rSE": {"on_each_member's_sign": {"agree": 3, "disagree": 0}, "on_each_pair's_order": {"agree": 3, "disagree": 0}, "mean_difference": 0.147, "mean_absolute_difference_as_percent_of_the_mean_size": 21.1, "mean_absolute_difference_in_changes_between_members_as_percent_of_their_mean_size": 23.6}, "HSE06-D3 against RPA+rSE": {"on_each_member's_sign": {"agree": 3, "disagree": 0}, "on_each_pair's_order": {"agree": 3, "disagree": 0}, "mean_difference": -0.167, "mean_absolute_difference_as_percent_of_the_mean_size": 23.9, "mean_absolute_difference_in_changes_between_members_as_percent_of_their_mean_size": 38.2}, "ωB97M-V against RPA+rSE": {"on_each_member's_sign": {"agree": 3, "disagree": 0}, "on_each_pair's_order": {"agree": 3, "disagree": 0}, "mean_difference": -0.0967, "mean_absolute_difference_as_percent_of_the_mean_size": 13.9, "mean_absolute_difference_in_changes_between_members_as_percent_of_their_mean_size": 20.2}}}]}